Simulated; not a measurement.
{"property": "binding of a point defect to a dislocation", "host": "Al", "host_structure": "fcc", "dislocation": "1/2⟨110⟩ 60° dislocation", "burgers_vector": "1/2⟨110⟩, 2.84 Å long", "line": "⟨110⟩", "glide_plane": "{111}", "defect": "Nb in place of Al", "series": ["Substitutes for Al, and its vacancy, at the 1/2⟨110⟩ 60° dislocation in Al, by defect", "Nb in place of Al at the dislocations of Al, by dislocation", "Substitutional Nb at the 1/2⟨110⟩ 60° dislocation in fcc elements, by host"], "definition": "The defect's energy in the perfect crystal less that at its best place found at the core, each over the same cell without it, so that a positive value means attraction. The defect is defined by the atoms added and removed, and may take any shape.", "cell": "A periodic cell of 630 atoms, 8.5 Å long along the line, has two straight dislocations of opposite sign. Each lies 24 Å from the nearest other, and the cell was strained to cancel its mean normal stresses across the line, which leaves shear stresses of up to 0.4 GPa. Like dislocations repeat every 43 Å on a glide plane, which makes a split or spread core narrower than a lone one. One dislocation takes the defect.", "method": "Plane-wave PAW DFT in our DFT code, at 0 K, with no vibrations or spin–orbit coupling. Every run has a cutoff of 330 eV (the middle of its fade, and below the program's default for many elements) and Gaussian smearing of 0.25 eV. PBEsol relaxed the structures, at its own lattice. The values in r²SCAN and RPBE are single points on those, scaled to each one's own volume. Each supercell's energy follows our DFT code's search for lower electronic states, magnetic ones included. The reference is a perfect supercell of 243 atoms with the same length along the line. Forces are under 0.02 eV/Å, with the atoms over 11 Å across the line from the defect held, on a 1×1×2 k-mesh that is shifted by a quarter step. Half-shifted meshes of 2×2×7 and 3×3×7 in the two cells, run from the same moments with no new search, change PBEsol's binding by +0.05 eV, which is added to each method's value. They also decide between places within 0.08 eV.", "search": "At the core the learned potential PET-MAD made 39 relaxations, from unlike sites and from random leaps. DFT relaxed 6 structures: the lowest of those and some sites picked for their strain or bonding. The perfect crystal was searched likewise, with 1 in DFT.", "known_errors": "This kind of calculation narrowly missed its check against measurements. r²SCAN gave 9 of 13 bindings within a factor of 1.5 (median error 18%), while H in Al, N in Fe, O in Ta and Ag in Al were 36 to 70% too weak. Differences between like cases had 13 of 16 signs right, but a median error of 53%, where 50% was allowed. That covers only the hosts Al, Fe, Ni, Cu, Ag, Ta and W. In a test with embedded-atom potentials, this cell bound a vacancy 15% more strongly in Al and 26% more strongly in Cu than a cell over twice as wide. In 5 DFT repeats, a line at least half as long again changed the binding by 0.015 eV (3%) on average. In 11 random cases, a search twice as wide and from another seed changed none by over 0.03 eV (3%). On nine bindings in Al, Cu, Mo and W, eight of them in smaller cells, r²SCAN in VASP differed by 0.012 eV (2%) on average, and by at most 0.035 eV (9%). On 27 in Al, Nb and Ta it differed by 0.029 eV (4%) on average, and most for Fe, whose moments differed too: by 0.12 eV (14%) in Ta, and by 0.23 eV in Nb, where our DFT code found no binding. In 58 tests of r²SCAN, PBEsol and RPBE on small cells, these settings gave forces within 0.5% of those at 600 eV with the default cores.", "doubts": ["Some of these results are doubtful; see the notes after them."], "binding_energy_eV": {"PBEsol": -0.02, "r²SCAN": -0.01, "RPBE": -0.02}, "agreement": "At least one is within 0.03 eV of zero, so the sign is unsure. They span 0.01 eV, or 60% of their mean size.", "by_place": {"about": "PBEsol's binding at each unlike place that it relaxed, on the relaxations' mesh, plus the finer meshes' change of the best place's binding. So the other rows can be 0.1 eV off.", "columns": ["x from the core's middle (Å)", "y", "the clean site's volume (% over the crystal's)", "nearest atoms", "binding (eV)"], "rows": [[-0.4, -0.9, -1.8, "12 Al at 2.71–2.99 Å", -0.02], [6.2, -12.6, -0.1, "12 Al at 2.79–2.82 Å", 0.03, "between the dislocations"], [2.0, -0.9, -1.1, "12 Al at 2.72–2.92 Å", -0.03], [-1.8, -3.4, -2.6, "12 Al at 2.74–2.85 Å", -0.05], [-2.7, -0.9, -2.3, "12 Al at 2.71–3.18 Å", -0.09], [-2.6, 1.3, 8.2, "13 Al at 2.72–3.16 Å", -0.13]]}, "structures_in_PBEsol": {"about": "Of the main states. Atoms are given in Å from the guest, with z along the line, and at the core y normal to {111}. The crystal's nearest neighbours are 2.84 Å apart. A Löwdin charge depends on its basis, and suits only a comparison of the two places.", "clean_core": {"atoms_unlike_the_crystal's_by_common_neighbour_analysis_in_2.84_ang_of_line": {"hcp": 4, "other": 4}}, "at_the_core": {"ang_from_the_core's_middle": 1.0, "side": "the extra half-plane's (compressed)", "clean_site's_Voronoi_volume_percent_over_the_crystal's": -1.8, "nearest_atoms": "12 Al at 2.71–2.99 Å", "ang_off_its_site": 0.1, "host_atoms_that_moved_over_0.3_bonds": 0, "Lowdin_charge_e": 0.1, "moment_added_to_the_cell_muB": 0.0, "atoms": ["Nb 0.00 0.00 0.00", "Al -2.31 -0.11 -1.42", "Al 2.38 -0.05 1.32", "Al -2.30 -0.12 1.46", "Al 0.61 2.30 -1.34", "Al 2.36 -0.02 -1.47", "Al 0.03 -0.10 2.79", "Al 0.01 -0.05 -2.81", "Al 0.59 2.28 1.54", "Al 0.84 -2.38 1.29", "Al -1.52 -2.39 -0.06", "Al 0.83 -2.36 -1.50", "Al -1.97 2.24 0.10", "Al 3.28 2.33 0.23", "Al -1.54 -2.49 2.79", "Al 3.25 -2.44 -0.20", "Al -1.54 -2.48 -2.92", "Al -2.21 2.29 -2.77"]}, "in_the_perfect_crystal": {"nearest_atoms": "12 Al at 2.81 Å", "ang_off_its_site": 0.0, "host_atoms_that_moved_over_0.3_bonds": 0, "Lowdin_charge_e": 0.1, "moment_added_to_the_cell_muB": 0.0, "atoms": ["Nb 0.00 0.00 0.00", "Al 1.62 2.29 0.00", "Al 0.00 0.00 2.81", "Al -1.62 -2.29 0.00", "Al 0.00 0.00 -2.81", "Al -0.80 2.29 1.42", "Al -2.43 -0.01 1.41", "Al 2.43 0.01 -1.41", "Al 0.80 -2.29 -1.42", "Al -0.80 2.29 -1.42", "Al 0.81 -2.29 1.42", "Al 2.43 0.01 1.41", "Al -2.43 -0.01 -1.41", "Al -3.31 2.33 0.00", "Al 3.31 -2.34 0.00", "Al -1.66 -2.35 2.86", "Al 1.66 2.35 -2.86", "Al 1.66 2.35 2.86", "Al -1.66 -2.35 -2.86"]}}, "notes_on_the_results": {"doubts": ["The defect is hardly bound or is repelled, so the value is only that of the best place tried, 1 Å from the core's middle, and would tend to zero farther out."]}, "run_times": ["PBEsol relaxation of the host alone in the dipole's cell, with a search for lower electronic states, in our DFT code (630 atoms): 513 s on 32 vCPUs (AMD EPYC).", "a search of a defect's sites and shapes, with the learned potential PET-MAD, 2 runs (243 to 630 atoms): 96 to 161 s each on 16 vCPUs (Intel Xeon).", "PBEsol relaxation of the defect in the dipole's cell, with a search for lower electronic states, in our DFT code, 6 runs (630 atoms): 39 to 45 s each on one H100.", "PBEsol single point of the host alone in the dipole's cell, on a finer mesh, in our DFT code (630 atoms): 22 s on one H100.", "PBEsol single point of the defect in the dipole's cell, on a finer mesh, in our DFT code, 3 runs (630 atoms): 26 s each on one H100.", "r²SCAN single point of the defect in the dipole's cell, with a search for lower electronic states, in our DFT code (630 atoms): 46 s on one H100.", "r²SCAN single point of the host alone in the dipole's cell, with a search for lower electronic states, in our DFT code (630 atoms): 591 s on 32 vCPUs (AMD EPYC).", "RPBE single point of the defect in the dipole's cell, with a search for lower electronic states, in our DFT code (630 atoms): 32 s on one H100.", "RPBE single point of the host alone in the dipole's cell, with a search for lower electronic states, in our DFT code (630 atoms): 409 s on 32 vCPUs (AMD EPYC).", "PBEsol relaxation of the host alone in the perfect supercell, with a search for lower electronic states, in our DFT code (243 atoms): 136 s on 8 vCPUs (AMD EPYC).", "PBEsol relaxation of the defect in the perfect supercell, with a search for lower electronic states, in our DFT code (243 atoms): 13 s on one H100.", "PBEsol single point of the host alone in the perfect supercell, on a finer mesh, in our DFT code (243 atoms): 67 s on 32 vCPUs (AMD EPYC).", "PBEsol single point of the defect in the perfect supercell, on a finer mesh, in our DFT code (243 atoms): 13 s on one H100.", "r²SCAN single point of the defect in the perfect supercell, with a search for lower electronic states, in our DFT code (243 atoms): 13 s on one H100.", "r²SCAN single point of the host alone in the perfect supercell, with a search for lower electronic states, in our DFT code (243 atoms): 176 s on 8 vCPUs (AMD EPYC).", "RPBE single point of the defect in the perfect supercell, with a search for lower electronic states, in our DFT code (243 atoms): 10 s on one H100.", "RPBE single point of the host alone in the perfect supercell, with a search for lower electronic states, in our DFT code (243 atoms): 156 s on 8 vCPUs (AMD EPYC)."]}